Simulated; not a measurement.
{"series": "Adsorption of the methylaluminium chlorides on GaN(0001), with NH₂ on three in four of the top Ga atoms and NH₃ on the rest", "what_changes": "the number of Cl", "about": "These values are gathered from the members' own records, and the series may have further members that aren't given here. A pair of members is compared in the methods that have both. The methods disagree on it if two put it in opposite orders, each by more than any stated margin, and it's otherwise too close to tell if one is within that margin. Signs are counted likewise. A percentage is null where the mean size is within the margin. Agreement between methods doesn't show that they're right.", "quantities": [{"quantity": "adsorption energy, in eV", "methods_and_checks": ["Plane-wave PAW DFT, with one adsorbate in a periodic slab's cell. A learned potential proposed the poses, r²SCAN+rVV10 relaxed the best, and the other functionals took its lowest structure, which they relaxed again on metals and left as it was elsewhere, so another form may be lower in them. Each value is for the lowest structure found in which the adsorbate stays whole, counted from the clean slab and the free adsorbate, and is negative for binding. A member that reacted in every start, or in effect in its lowest structure, is missing. Reactions weren't searched for and no barrier was calculated, so a member with no remark on a lower product may be only metastable too. Members can also differ in their cell, as each one's coverage shows, and unlike surfaces in their slab's thickness and in how fully they're ended."], "members": [{"member": "AlMe3", "note": "1.0 per nm²; Al bonded to the surface's N at 2.09 Å; counted from the monomer, though its vapour can be largely dimers; its class is unchecked against measurements", "r²SCAN+rVV10": -1.15, "rev-vdW-DF2": -0.91, "RPBE-D3": -0.99, "HSE06-D3": -1.17, "ωB97M-V": -1.13}, {"member": "AlMe2Cl", "note": "1.0 per nm²; Al bonded to the surface's N at 2.03 Å, hydrogen-bonded; counted from the monomer, though its vapour can be largely dimers; its class is unchecked against measurements", "r²SCAN+rVV10": -1.4, "rev-vdW-DF2": -1.15, "RPBE-D3": -1.24, "HSE06-D3": -1.46, "ωB97M-V": -1.38}, {"member": "AlCl3", "note": "1.0 per nm²; Al bonded to the surface's N at 1.96 Å, hydrogen-bonded; counted from the monomer, though its vapour can be largely dimers; its class is unchecked against measurements", "r²SCAN+rVV10": -1.91, "rev-vdW-DF2": -1.65, "RPBE-D3": -1.72, "HSE06-D3": -2.04, "ωB97M-V": -1.88}], "agreement": {"margin": 0.05, "all methods": {"on_each_member's_sign": {"agree": 3, "disagree": 0}, "on_each_pair's_order": {"agree": 3, "disagree": 0}}, "rev-vdW-DF2 against r²SCAN+rVV10": {"on_each_member's_sign": {"agree": 3, "disagree": 0}, "on_each_pair's_order": {"agree": 3, "disagree": 0}, "mean_difference": 0.25, "mean_absolute_difference_as_percent_of_the_mean_size": 16.8, "mean_absolute_difference_in_changes_between_members_as_percent_of_their_mean_size": 2.6}, "RPBE-D3 against r²SCAN+rVV10": {"on_each_member's_sign": {"agree": 3, "disagree": 0}, "on_each_pair's_order": {"agree": 3, "disagree": 0}, "mean_difference": 0.17, "mean_absolute_difference_as_percent_of_the_mean_size": 11.4, "mean_absolute_difference_in_changes_between_members_as_percent_of_their_mean_size": 3.9}, "HSE06-D3 against r²SCAN+rVV10": {"on_each_member's_sign": {"agree": 3, "disagree": 0}, "on_each_pair's_order": {"agree": 3, "disagree": 0}, "mean_difference": -0.07, "mean_absolute_difference_as_percent_of_the_mean_size": 4.7, "mean_absolute_difference_in_changes_between_members_as_percent_of_their_mean_size": 14.5}, "ωB97M-V against r²SCAN+rVV10": {"on_each_member's_sign": {"agree": 3, "disagree": 0}, "on_each_pair's_order": {"agree": 3, "disagree": 0}, "mean_difference": 0.0233, "mean_absolute_difference_as_percent_of_the_mean_size": 1.6, "mean_absolute_difference_in_changes_between_members_as_percent_of_their_mean_size": 1.3}}}]}